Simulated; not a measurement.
{"property": "local vibrational modes of a defect", "host": "hexagonal La₂O₃", "formula": "La2O3", "defect": "Hf on a site of La paired with N on a site of O", "symbol": "Hf_La–N_O", "charge": "+3", "space_group_of_the_host": "P-3m1", "series": ["Local modes of N on a site of O paired with another defect, in hexagonal La₂O₃", "Local modes of Hf_La–N_O in hexagonal La₂O₃, by charge", "Local modes of Hf_La–N_O(+3) across hosts"], "method": "Every value is calculated by DFT, and not measured, in the plane-wave PAW program VASP 6.6.1, and is in the meta-GGA r²SCAN unless it's under another method's name. The cell has 70 sites, on the lattice of r²SCAN in our DFT code, with one mean-value k-point, a cutoff of 500 eV and the PAW files Hf_sv_GW, La_GW, N_GW_new and O_GW_new. Its charge has a uniform background, and its forces no correction for that. Each run began with a rough one in PBEsol, from neutral atoms, whose mismatch in charge can set off a BRMIX warning there. The form and spin that it starts from were the lowest at this charge in HSE06, in a search of many sites, shapes and spins in our DFT code, on an earlier build, in which this charge is stable for some Fermi levels. That leaves out states whose carrier spreads into the host's bands. Such a search misses a lower form in about 4% of cases. r²SCAN relaxed that start, and moved the light atom (N#1) by ±0.02 Å along three axes. The other force constants began as the perfect supercell's in r²SCAN, with guessed springs for new bonds. Those that a local mode needs were then calculated, by further moves along it, until at least 95% of it lay along calculated moves. That analysis is by our own code. To compare methods, the screened hybrid HSE06 and the GGAs PBEsol and RPBE were each set to relax the defect in that cell, and to move it there along the highest of those modes, up to three (only the highest of a degenerate set), allowing for a small change in their shape. All keep that one lattice. Each method's own would change its values. There is no dispersion term, spin–orbit coupling, temperature or zero-point expansion of the lattice.", "lab_check": "For modes of heavier atoms, r²SCAN passed a check against 45 measured lines in semiconductors, with none in an oxide. It found no mode for one. Its harmonic values of the rest were 2.0% off on average and 9% at worst, and its changes between defects in one host were 8% off, with the right sign in 269 of the 270 that were over 3%. HSE06 was about 2% off, and PBEsol and RPBE 3 to 4% too low. Over both H and heavier atoms, 45 isotope shifts were 4.6% off. Most of the measured lines were read in abstracts, reviews and tables, and no mode in a gap of the host's bands was among them.", "known_error": "In 95 defects in oxides, nitrides and other crystals with wide gaps, a cell of about twice this size changed local modes by 0.5% on average and 2.6% at most, but for one that relaxed otherwise. A 2×2×2 k-mesh changed those of about 120 defects by 0.2% on average and 3% at most. Harder PAW files at 950 eV changed 115 defects' modes by 0.5% on average and 7% at most. Moving every atom changed three defects' by at most 0.2%. A mode near a band's edge can count as local in one cell and not in another, and one can be missed if it's weakly localised, above all in a gap, or if it lies mostly on a displaced neighbour. Under 1,000 cm⁻¹ HSE06's values, which come from its forces, are now and then rough. ", "definitions": "A local mode here lies outside the perfect crystal's phonon bands (over 1% above their top, or in a gap and 2.5% clear of them), and has at least 30% of its kinetic energy on the light atoms and their neighbours. The defect's other atoms may have modes of their own, which are given apart, and only where they were calculated and lie over 2% above the bands. The point group is that of the atoms within about 3 Å of the defect, to 0.05 Å. Modes that it makes degenerate are given as one, at their mean, since the cell's shape and its k-points can split them, and can lower the point group too. Wavenumbers are harmonic unless they're called anharmonic, and are for each element's commonest isotope. Whether a mode shows in infrared absorption or Raman scattering isn't calculated. A light atom's force constants and own wavenumbers are with every other atom held, along its three principal axes, and aren't lines of a spectrum. Its quartiles are those of the wavenumbers among which its kinetic energy along that axis is shared once all atoms move. Inside the host's bands these are rough, since they rest mostly on the perfect crystal's force constants, and are no sharp lines. A small v is a vacancy.", "structure_in_r²SCAN": {"shape": "One Hf lies 0.40 Å from a 7-fold site of La, with 5 O at 2.08 to 2.15 Å and 1 N at 2.23 Å. One N lies between the sites, with 1 O at 1.37 Å, 1 Hf at 2.23 Å and 3 La at 2.56 to 3.28 Å. A 4-fold site of O is empty, 2.69 Å from the Hf and 2.07 Å from the N. Those two atoms are 2.23 Å apart.", "point_group": "C1", "atoms_Å": {"N#1": "0.000 0.000 0.000", "O#2": "1.144 0.073 0.747", "Hf#3": "-1.287 1.616 -0.835", "La#4": "1.033 -2.248 -0.670", "La#5": "-1.100 -1.016 2.213", "La#6": "2.892 1.304 -0.839", "O#7": "-2.668 0.378 0.210"}, "largest_force_left_eV/Å": 0.006}, "electrons_in_r²SCAN": {"net_spin_μB": 1, "moments_in_the_atoms'_spheres_μB": {"N#1": 0.5, "O#2": 0.18}, "least_gap_within_one_spin_at_the_k_point_eV": 1.32, "energies_of_other_net_spins_above_it_unrelaxed_eV": {"3 μB": 3.41}}, "top_of_the_host's_phonon_bands_in_r²SCAN": "552 cm⁻¹, from the force constants of a perfect cell of 120 sites. Those lack the long-range field of the longest longitudinal optical waves, which may lie higher, or in a gap. Without that field a gap among the optical bands can also close, and a mode in it then isn't listed.", "local_modes": [{"r²SCAN_wavenumber_cm⁻¹": 1069, "degeneracy": 1, "lies": "94% above the host's phonon bands", "motion": "It mainly stretches O#2–N#1.", "shares_of_its_kinetic_energy": {"N#1": 0.54, "O#2": 0.46}, "moves_for_a_longest_of_1": {"N#1": "-0.85 0.06 -0.52", "O#2": "0.73 0.02 0.45"}, "changes_of_bonds_with_those_moves": {"N#1–O#2": 1.85, "N#1–Hf#3": -0.74, "N#1–La#4": 0.26, "N#1–La#5": 0.11, "N#1–La#6": 0.59}, "direction_of_N#1's_move": "58° from the c axis", "isotopes_in_r²SCAN": [{"change": "¹⁵N in place of ¹⁴N at N#1", "wavenumber_cm⁻¹": 1049, "shift_cm⁻¹": -19.4}, {"change": "¹⁸O in place of ¹⁶O at O#2", "wavenumber_cm⁻¹": 1042, "shift_cm⁻¹": -27.3}], "by_method_cm⁻¹": {"r²SCAN": 1069, "HSE06": 1138, "PBEsol": 1079, "RPBE": 1031}, "methods'_range_as_%_of_their_mean": 9.9}], "modes_above_the_bands_on_the_defect's_other_atoms": [{"r²SCAN_wavenumber_cm⁻¹": 615, "atom_with_the_largest_share": "O (31%), 4.2 Å from the nearest light atom, with Hf at 2.08 Å, La at 2.35 Å, La at 2.39 Å, La at 2.40 Å, O at 2.69 Å, O at 2.79 Å, O at 2.80 Å, O at 2.83 Å and O at 2.91 Å"}], "light_atoms_in_r²SCAN": [{"atom": "N#1", "neighbours_Å": {"O#2": 1.368, "Hf#3": 2.228, "La#4": 2.564, "La#5": 2.672, "La#6": 3.282}, "principal_axes": [{"axis": "-0.85 0.14 -0.50", "force_constant_eV/Å²": 34.1, "own_wavenumber_cm⁻¹": 814, "quartiles_cm⁻¹": [250, 1070, 1070]}, {"axis": "0.14 0.99 0.04", "force_constant_eV/Å²": 7.69, "own_wavenumber_cm⁻¹": 386, "quartiles_cm⁻¹": [280, 420, 420]}, {"axis": "0.50 -0.03 -0.86", "force_constant_eV/Å²": 4.34, "own_wavenumber_cm⁻¹": 290, "quartiles_cm⁻¹": [230, 290, 300]}]}], "bonds_by_method_Å": {"N#1–O#2": {"r²SCAN": 1.368, "HSE06": 1.354, "PBEsol": 1.359, "RPBE": 1.379}}, "host_crystal": {"primitive_cell_Å": ["3.9352 0.0000 0.0000", "-1.9676 3.4080 0.0000", "0.0000 0.0000 6.1270"], "supercell_matrices": {"70 sites": [[2, -1, 0], [-1, -3, -1], [1, 3, -1]]}}, "run_times": ["r²SCAN relaxation, force constants and local modes, in VASP, in the small cell (70 atoms): 11,077 s on 16 vCPUs (Intel Xeon).", "HSE06 relaxation and displacements, in VASP, in the small cell (70 atoms): 12,097 s on 32 vCPUs (AMD EPYC).", "PBEsol relaxation and displacements, in VASP, in the small cell (70 atoms): 5,576 s on 16 vCPUs (AMD EPYC).", "RPBE relaxation and displacements, in VASP, in the small cell (70 atoms): 5,822 s on 16 vCPUs (AMD EPYC).", "r²SCAN single point at another spin, in VASP, in the small cell (70 atoms): 823 s on 16 vCPUs (Intel Xeon)."]}